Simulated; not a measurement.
{"series": "Pt clusters on bare InP(110)", "what_changes": "the number of atoms", "about": "These values are gathered from the members' own records, and the series may have further members that aren't given here. A pair of members is compared in the methods that have both. The methods disagree on it if two put it in opposite orders, each by more than any stated margin, and it's otherwise too close to tell if one is within that margin. Signs are counted likewise. A percentage is null where the mean size is within the margin. Agreement between methods doesn't show that they're right.", "quantities": [{"quantity": "energy per atom over the bulk metal, in eV", "methods_and_checks": ["Slab DFT in our DFT code, on the lowest flat and heaped clusters that a search with learned potentials and DFT found. Each semilocal method relaxed those, and any hybrid's or VASP's values are single points. A positive binding is a gain. One that breaks or much stretches a bond of the slab counts as reacted, and is used only where no other was found, or where most clusters react. A cluster is heaped if an atom sits on top of others, or stands over 1.2 Å above one and clearly further from the slab, so an upright one counts. Any other is called flat, and can be tilted, puckered or even three-dimensional. Either may be a saddle. This method missed our own marks against measurements. In r²SCAN+rVV10, dimers' binding on metals had a median error of 47% (0.09 eV; always guessing the measured median gives 34%), too strong in 6 of 14, with the right sign in 10 of 11 changes over 0.1 eV. Lone atoms' binding, nearly all on metals, had a median error of 26% (0.53 eV; always guessing the measured median gives 15%), too strong in 21 of 26, with the right sign in 48 of 62 changes over 0.1 eV. Whether the flat cluster of six is the lower gave the observed wetting in 50 of 59 pairs, and wrongly said 'wets' in 9 and 'does not wet' in 0, while guessing that metals alone are wetted gets 50. No nitride, silica or passivated face was among these. The search can miss a form's lowest cluster, and the slab, its mesh or a sheet's cell can be too small. A search of twice the effort from another seed, on 25 random pairs whose surface mostly stays intact, ended over 0.1 eV lower for 8 of 129 structures and as much higher for 1 (by at most 1.2 eV, or 11% of that one's binding against free atoms). It found 6 forms that the first hadn't, and missed 3. With a denser mesh (and a metal one layer thicker) or a wider sheet, the binding per atom of 12 clusters of four against free atoms moved by at most 0.09 eV (2%). Heaped less flat moved by at most 0.11 eV (10% of its mean size), but for one case whose new search missed the lowest heap, by 2.0 eV."], "members": [{"member": "2 atoms", "note": "The surface reacts, and a lower structure may well have been missed.", "r²SCAN+rVV10": 0.34, "PBEsol": 0.16, "rev-vdW-DF2": 0.16}, {"member": "3 atoms", "note": "The surface reacts, and a lower structure may well have been missed.", "r²SCAN+rVV10": -0.1, "PBEsol": -0.27, "rev-vdW-DF2": -0.26}], "agreement": {"margin": 0.04, "all methods": {"on_each_member's_sign": {"agree": 2, "disagree": 0}, "on_each_pair's_order": {"agree": 1, "disagree": 0}}, "PBEsol against r²SCAN+rVV10": {"on_each_member's_sign": {"agree": 2, "disagree": 0}, "on_each_pair's_order": {"agree": 1, "disagree": 0}, "mean_difference": -0.175, "mean_absolute_difference_as_percent_of_the_mean_size": 79.5, "mean_absolute_difference_in_changes_between_members_as_percent_of_their_mean_size": 2.3}, "rev-vdW-DF2 against r²SCAN+rVV10": {"on_each_member's_sign": {"agree": 2, "disagree": 0}, "on_each_pair's_order": {"agree": 1, "disagree": 0}, "mean_difference": -0.17, "mean_absolute_difference_as_percent_of_the_mean_size": 77.3, "mean_absolute_difference_in_changes_between_members_as_percent_of_their_mean_size": 4.5}}}]}